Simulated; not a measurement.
{"formula": "Sc2MnSn2", "space_group": "C2/m", "property": "magnetic ground state among collinear orders", "method": {"name": "r²SCAN", "program": "dft", "known_error": "On metals of V to Ni other than oxides and halides in our tests, it told rightly whether a magnet has a net moment or is an antiferromagnet in 82 of 96, made strong magnets' net moments 14% too large on average, and gave moments to 13 of 22 that have no magnetic order. Its competing phases and elements may have used any of our builds. Put on one zero, their energies agreed within 0.13 meV per atom in nine of ten, but about one magnetic run in fifty ended in another state."}, "notes": ["The moments are spins alone, and a site's is that within a sphere whose radius is about 0.4 of its atom's shortest bond.", "A label such as Sc1 counts that element's sites, in the structure's order.", "The values with spin–orbit coupling rest on a further run, with no atom moved and the spins started along c. All the others leave it out.", "Plain r²SCAN's moments in the antiferromagnetic metals that we tested were about right where the measured ones are large, but 1 to 2 μB too high where those are about 2 μB or less. Plain r²SCAN also gives moments, small or large, to many metals that have no magnetic order."], "caution": "Some of these results are doubtful; see the notes after them.", "values": {"magnetic_order": "antiferromagnetic", "kind_of_order_is_decided_in_this_method": true, "net_moment_μB_per_formula_unit": 0.0, "site_moments_μB": {"Sc1": [0.1, -0.1], "Sc2": [0.24, -0.24], "Mn": [3.72, -3.72]}, "with_spin_orbit": {"sizes_of_spin_moments_μB": {"Sc": {"from": 0.1, "to": 0.25}, "Mn": 3.72}}, "without_it_on_the_same_k_points": {"sizes_of_spin_moments_μB": {"Sc": {"from": 0.1, "to": 0.24}, "Mn": 3.72}}, "list_of_orders": [{"order": "the ground state's order (spins opposed in all of the Mn–Mn pairs at 3.73 Å, all at 5.67 Å and all at 6.45 Å)", "energy_meV_per_magnetic_atom": -86}, {"order": "spins opposed in all of the Mn–Mn pairs at 3.73 Å, all at 5.67 Å and none at 6.45 Å", "energy_meV_per_magnetic_atom": -39}, {"order": "spins opposed in none of the Mn–Mn pairs at 3.73 Å, none at 5.67 Å and all at 6.45 Å", "energy_meV_per_magnetic_atom": -27}, {"order": "spins opposed in half of the Mn–Mn pairs at 3.73 Å, none at 5.67 Å and all at 6.45 Å", "energy_meV_per_magnetic_atom": -14.3}, {"order": "parallel spins", "energy_meV_per_magnetic_atom": 0}]}, "structure": {"cell": {"a": 10.898, "b": 4.382, "c": 10.277, "beta": 116.11}, "sites": [["Sc", "4i", 0.0016, 0, 0.1707], ["Sc", "4i", 0.1766, 0, 0.6085], ["Mn", "4i", 0.2896, 0, 0.1571], ["Sn", "4i", 0.3532, 0, 0.9259], ["Sn", "4i", 0.4581, 0, 0.6152]], "relaxed_in": "r²SCAN", "starting_structure": "a guess, made by putting other elements into a known structure and scaling its cell"}, "ground_state": {"method": "r²SCAN", "program": "dft", "energy_above_hull_meV_per_atom": 60}, "notes_on_the_results": {"notes": ["By their coarse meshes of k-points, the list's energies can be several meV off.", "Spins are opposed in all of the Mn–Mn pairs at 3.68 Å and in none at 4.38 Å. The spins form alternating (001) layers, 2.9 to 6.3 Å apart.", "This is the lowest state found from 12 collinear starts. The list's distances and energies, per Mn, are from rougher runs with fewer k-points, on the structure relaxed from parallel spins. With the two compared states relaxed and with the full k-points, this state lies 94 meV per Mn below parallel spins. The list leaves out further states, from −10.1 up."]}}